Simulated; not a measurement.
{"property": "how strain changes a point defect's energies", "host": "germanium", "formula": "Ge", "defect": "an interstitial Cu", "symbol": "Cu_i", "method": "Plane-wave PAW DFT, in a supercell of 256 sites with one k-point away from Γ, Gaussian smearing of 0.01 eV and no symmetry, at 0 K and without vibrations, dispersion or spin–orbit coupling. Each charge starts from its own lowest site, structure and spin, which a search of many sites, rebonded shapes and random moves had found in r²SCAN and HSE06, without strain. HSE06 relaxed the atoms to 0.005 eV/Å without strain, and to 0.01 at each strain of the series. DD-r²SCAN and r²SCAN each moved the atoms again, without strain. Each method has its own lattice and elastic constants, and its cutoff's middle is 390 eV in HSE06, 450 eV in DD-r²SCAN and 450 eV in r²SCAN. DD-r²SCAN is a dielectric-dependent global hybrid on r²SCAN, whose 5.8% of exact exchange is the inverse of r²SCAN's optical permittivity. Each relaxed cell was searched for lower electronic states. A strained one starts from the unstrained structure and magnetic order, so another form may come lower under strain. Dipoles come from the stress less the perfect supercell's, averaged over the defect's own symmetry. Charged formation energies have Kumagai and Oba's correction, with r²SCAN's static permittivity and its slope in the strain. Their dipoles take the band edge's own slope, in place of the program's estimated offset.", "known_error": "Against measurements, and as a share of their mean size, HSE06 missed the volumes of 12 dopants in Si, Ge, GaAs and diamond by 20% on average, the pressure shifts of 16 levels in Si, Ge, GaAs and InP by 19%, and the traceless dipoles of 6 defects in Si and diamond by 26%, with every clear sign right. Most of those levels' shifts are largely the band's own. No other host was checked, and so no oxide or nitride.", "definitions": "Strain and stress are positive in tension. The conventional cell's a lies along x and its b in the plane of x and y, and tensors are listed as xx, yy, zz, yz, xz and xy. The elastic dipole is minus the formation energy's slope in the strain, with the atoms' chemical potentials fixed. The relaxation volume is that energy's slope in the pressure, where 1 Å³ is 6.24 meV/GPa. It's the crystal's change of volume at a fixed number of sites. An atom's listed neighbours are only its nearest, and may leave out bonds that are over about a tenth longer. A charged defect's values depend on where its electrons go, and have the Fermi level tied to the valence band's top unless they name the conduction band. Where a strain splits either edge, dipoles and slopes take its mean, while the series takes the highest valence state and the lowest conduction one. Germanium's gap and conduction edge are taken at L, as in the real crystal, though a method can put Γ lower. Under biaxial strain the crystal is a film on the named plane with a free face, and under uniaxial stress a bar along the named direction with free sides, both by linear elasticity.", "notes": ["In this host relaxation volumes, and the slopes that follow from them, depend on the supercell's size. In r²SCAN a larger supercell changed 9 of 13 tested states' relaxation volumes in this host by 12 to 36%."], "host_crystal": {"space_group": "Fd-3m", "a_b_c_Å": {"HSE06": [5.686, 5.686, 5.686], "DD-r²SCAN": [5.667, 5.667, 5.667], "r²SCAN": [5.676, 5.676, 5.676]}, "volume_per_atom_Å3": {"HSE06": 22.98, "DD-r²SCAN": 22.75, "r²SCAN": 22.86}, "bulk_modulus_GPa": {"HSE06": 72, "DD-r²SCAN": 74, "r²SCAN": 72}, "elastic_constants_in_HSE06_GPa": {"C11": 128, "C12": 44, "C44": 68}, "band_gap_eV": {"HSE06": 0.74, "DD-r²SCAN": 0.67, "r²SCAN": 0.43}, "gap_under_pressure_meV_per_GPa": {"HSE06": 50.6, "DD-r²SCAN": 48.3, "r²SCAN": 46.5}, "dipole_to_add_per_unit_charge_for_the_conduction_band_in_HSE06_eV": [3.7, 3.7, 3.7, 0.0, 0.0, 0.0]}, "states": [{"charge": 1, "net_spin_μB": 0, "structure_in_HSE06": {"point_group_within_0.04_Å": "-43m", "in_words": "One Cu lies between the sites, with 4 Ge at 2.54 Å and 6 Ge at 2.87 Å.", "nearest_atoms_Å": ["Cu 0.00 0.00 0.00", "Ge -1.47 1.47 1.47", "Ge 1.47 -1.47 1.47", "Ge -1.47 -1.47 -1.46", "Ge 1.47 1.47 -1.46", "Ge -2.87 0.00 0.00", "Ge 0.00 -2.87 0.00", "Ge 2.87 0.00 0.00", "Ge 0.00 2.87 0.00", "Ge 0.00 0.00 -2.87", "Ge 0.00 0.00 2.87"]}, "Bader_charges_and_volumes_in_HSE06": "Cu +0.24 e and 13.4 Å³", "elastic_dipole_eV": {"HSE06": [4.3, 4.3, 4.3, 0.0, 0.0, 0.0], "DD-r²SCAN": [4.3, 4.3, 4.3, 0.0, 0.0, 0.0], "r²SCAN": [4.2, 4.2, 4.2, 0.0, 0.0, 0.0]}, "relaxation_volume_Å3": {"HSE06": 9.4, "DD-r²SCAN": 9.2, "r²SCAN": 9.4}, "relaxation_volume_with_the_Fermi_level_at_the_conduction_band_Å3": {"HSE06": 17.5, "DD-r²SCAN": 17.0, "r²SCAN": 16.9}, "slopes_of_the_formation_energy": {"meV_per_%_of_biaxial_strain": {"(0 0 1)": {"HSE06": -55, "DD-r²SCAN": -55, "r²SCAN": -55}}, "meV_per_%_of_strain_under_uniaxial_stress": {"[1 1 0]": {"HSE06": -27, "DD-r²SCAN": -27, "r²SCAN": -27}}}}], "agreement_of_the_methods": "Each of the defect's volumes and slopes has 3 methods. Of the 4 that aren't close to zero, they agree on every sign, and their range is a median 1% of the largest size.", "series_in_HSE06": {"hydrostatic_pressure": {"volume_change_%": [-1.5, 0.0, 1.5], "pressure_GPa": [1.13, 0.0, -1.04], "band_gap_eV": [0.796, 0.74, 0.686], "charge_+1": {"change_in_formation_energy_meV": [65, 0, -61], "the_same_at_the_conduction_band_meV": [120, 0, -116], "mean_distance_from_Cu_to_its_4_nearest_Ge_Å": [2.528, 2.538, 2.547]}}, "biaxial_strain_on_(0 0 1)": {"strain_%": [-2.0, -1.0, 0.0, 1.0, 2.0], "stress_GPa": [-3.05, -1.47, 0.0, 1.36, 2.62], "volume_change_per_unit_strain": 1.3, "band_gap_eV": [0.715, 0.735, 0.74, 0.598, 0.45], "rise_of_the_valence_top_beyond_its_mean_slope_meV": [101, 48, 0, 91, 179], "what_spin–orbit_coupling_would_add_to_that_rise_meV": [1, 0, 0, -35, -54], "charge_+1": {"change_in_formation_energy_meV": [210, 103, 0, 35, 66], "the_same_at_the_conduction_band_meV": [184, 97, 0, -107, -224], "mean_distance_from_Cu_to_its_4_nearest_Ge_Å": [2.522, 2.53, 2.538, 2.546, 2.554]}}, "uniaxial_stress_along_[1 1 0]": {"strain_%": [-1.0, 0.0, 1.0], "stress_GPa": [-1.42, 0.0, 1.35], "volume_change_per_unit_strain": 0.64, "band_gap_eV": [0.639, 0.74, 0.616], "rise_of_the_valence_top_beyond_its_mean_slope_meV": [68, 0, 44], "what_spin–orbit_coupling_would_add_to_that_rise_meV": [-27, 0, -12], "charge_+1": {"change_in_formation_energy_meV": [94, 0, 16], "the_same_at_the_conduction_band_meV": [-7, 0, -108], "mean_distance_from_Cu_to_its_4_nearest_Ge_Å": [2.534, 2.538, 2.542]}}}, "run_times": ["HSE06 relaxation and search for lower states of the perfect supercell, in the DFT code (256 atoms): 84 s on one H200.", "HSE06 relaxation and search for lower states, in the DFT code (257 atoms): 104 s on one H100.", "HSE06 relaxations and searches for lower states under strain of the perfect supercell, in the DFT code, 3 runs (256 atoms): 146 to 266 s each on one H200.", "HSE06 relaxations and searches for lower states under strain, in the DFT code (257 atoms): 701 s on one H200.", "DD-r²SCAN relaxation and search for lower states of the perfect supercell, in the DFT code (256 atoms): 108 s on one H200.", "DD-r²SCAN relaxation and search for lower states, in the DFT code (257 atoms): 118 s on one H200.", "r²SCAN relaxation and search for lower states of the perfect supercell, in the DFT code (256 atoms): 252 s on 32 vCPUs (AMD EPYC).", "r²SCAN relaxation and search for lower states, in the DFT code (257 atoms): 499 s on 32 vCPUs (AMD EPYC)."]}